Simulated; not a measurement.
{"property": "how strain changes a point defect's energies", "host": "bixbyite Y2O3", "formula": "Y2O3", "defect": "F on a site of O paired with Ge on a site of Y", "symbol": "F_O–Ge_Y", "method": "Plane-wave PAW DFT, in a supercell of 160 sites with one k-point away from Γ, Gaussian smearing of 0.01 eV and no symmetry, at 0 K and without vibrations, dispersion or spin–orbit coupling. Each charge starts from its own lowest site, structure and spin, which a search of many sites, rebonded shapes and random moves had found in r²SCAN and HSE06, without strain and with an older build. HSE06 relaxed the atoms to 0.005 eV/Å without strain, and to 0.01 at each strain of the series. DD-r²SCAN and r²SCAN each moved the atoms again, without strain. Each method has its own lattice and elastic constants, and its cutoff's middle is 510 eV in HSE06, 570 eV in DD-r²SCAN and 570 eV in r²SCAN. DD-r²SCAN is a dielectric-dependent global hybrid on r²SCAN, whose 26.7% of exact exchange is the inverse of r²SCAN's optical permittivity. Each relaxed cell was searched for lower electronic states, with an open shell's net spin held. A strained one starts from the unstrained structure and magnetic order, so another form may come lower under strain. Dipoles come from the stress less the perfect supercell's, averaged over the defect's own symmetry. Charged formation energies have Kumagai and Oba's correction, with r²SCAN's static permittivity and its slope in the strain. Their dipoles take the band edge's own slope, in place of the program's estimated offset.", "known_error": "Against measurements, and as a share of their mean size, HSE06 missed the volumes of 12 dopants in Si, Ge, GaAs and diamond by 20% on average, the pressure shifts of 16 levels in Si, Ge, GaAs and InP by 19%, and the traceless dipoles of 6 defects in Si and diamond by 26%, with every clear sign right. Most of those levels' shifts are largely the band's own. No other host was checked, and so no oxide or nitride.", "definitions": "Strain and stress are positive in tension. The conventional cell's a lies along x and its b in the plane of x and y, and tensors are listed as xx, yy, zz, yz, xz and xy. The elastic dipole is minus the formation energy's slope in the strain, with the atoms' chemical potentials fixed. The relaxation volume is that energy's slope in the pressure, where 1 Å³ is 6.24 meV/GPa. It's the crystal's change of volume at a fixed number of sites. An atom's listed neighbours are only its nearest, and may leave out bonds that are over about a tenth longer. A charged defect's values depend on where its electrons go, and have the Fermi level tied to the valence band's top unless they name the conduction band. Where a strain splits either edge, dipoles and slopes take its mean, while the series takes the highest valence state and the lowest conduction one. Under biaxial strain the crystal is a film on the named plane with a free face, and under uniaxial stress a bar along the named direction with free sides, both by linear elasticity. Slopes are for the printed orientation under each equivalent plane or direction. The series takes at each sign the one that lowers the energy most, as if the defect could turn. Each charge is oriented and turned by itself, so the difference of two charges' printed slopes needn't be a level's. The values hold only for the printed form and its copies under the host's symmetry. Any form on an unlike site or along an unlike bond wasn't strained, though it can lie close in energy and have slopes of the other sign.", "notes": ["By the search it can also take the charge -4 and -2, at which it wasn't strained.", "All the methods share a supercell and k-point that needn't have the host's symmetry. Where an unpaired electron has nearly equal orbitals to choose from, that can pick one or turn the dipole."], "host_crystal": {"space_group": "Ia-3", "a_b_c_Å": {"HSE06": [10.587, 10.587, 10.587], "DD-r²SCAN": [10.566, 10.566, 10.566], "r²SCAN": [10.609, 10.609, 10.609]}, "volume_per_atom_Å3": {"HSE06": 14.83, "DD-r²SCAN": 14.75, "r²SCAN": 14.93}, "bulk_modulus_GPa": {"HSE06": 149, "DD-r²SCAN": 156, "r²SCAN": 149}, "elastic_constants_in_HSE06_GPa": {"C11": 226, "C12": 110, "C44": 76}, "band_gap_eV": {"HSE06": 5.69, "DD-r²SCAN": 6.87, "r²SCAN": 4.67}, "gap_under_pressure_meV_per_GPa": {"HSE06": 28.9, "DD-r²SCAN": 29.2, "r²SCAN": 27.2}, "dipole_to_add_per_unit_charge_for_the_conduction_band_in_HSE06_eV": [4.3, 4.3, 4.3, 0.0, 0.0, 0.0]}, "states": [{"charge": 2, "net_spin_μB": 0, "structure_in_HSE06": {"point_group_within_0.1_Å": "1", "in_words": "One Ge has 4 O at 1.79 to 1.82 Å, and lies 0.28 Å from a site of Y, which in the perfect crystal has 6 neighbours at a mean 2.28 Å. One F has 3 Y at 2.26 to 2.31 Å, and lies 0.39 Å from a site of O, which in the perfect crystal has 4 neighbours at a mean 2.28 Å. The host's other largest moves are O by 0.61 Å and O by 0.57 Å.", "nearest_atoms_Å": ["F -0.86 -0.76 0.89", "Ge 0.86 0.76 -0.89", "O 2.03 1.75 -1.80", "O 0.00 1.85 0.27", "O -0.01 -0.48 -1.88", "O 1.97 -0.29 0.11", "Y -1.76 1.09 1.82", "Y 0.97 -1.99 1.48", "Y -1.75 -1.95 -0.88"]}, "Bader_charges_and_volumes_in_HSE06": "Ge +2.46 e and 7.8 Å³; F -0.86 e and 13.6 Å³; the perfect host's O -1.49 e and 16.2 Å³; the perfect host's Y +2.23 e and 12.8 Å³", "elastic_dipole_eV": {"HSE06": [-9.1, -7.3, -7.2, -1.6, 0.8, -0.6], "DD-r²SCAN": [-10.5, -8.6, -8.5, -1.8, 0.8, -0.5], "r²SCAN": [-9.6, -7.8, -7.8, -1.7, 0.7, -0.4]}, "relaxation_volume_Å3": {"HSE06": -8.4, "DD-r²SCAN": -9.4, "r²SCAN": -9.0}, "relaxation_volume_with_the_Fermi_level_at_the_conduction_band_Å3": {"HSE06": 0.8, "DD-r²SCAN": -0.1, "r²SCAN": -0.3}, "slopes_of_the_formation_energy": {"meV_per_%_of_biaxial_strain": {"(0 0 1)": {"HSE06": 94, "DD-r²SCAN": 105, "r²SCAN": 95}, "(0 1 0)": {"HSE06": 92, "DD-r²SCAN": 104, "r²SCAN": 95}, "(1 0 0)": {"HSE06": 55, "DD-r²SCAN": 66, "r²SCAN": 59}}, "meV_per_%_of_strain_under_uniaxial_stress": {"[1 1 0]": {"HSE06": 44, "DD-r²SCAN": 48, "r²SCAN": 43}, "[1 -1 0]": {"HSE06": 31, "DD-r²SCAN": 37, "r²SCAN": 33}, "[1 0 -1]": {"HSE06": 46, "DD-r²SCAN": 52, "r²SCAN": 47}, "[1 0 1]": {"HSE06": 28, "DD-r²SCAN": 33, "r²SCAN": 30}, "[0 1 -1]": {"HSE06": 4, "DD-r²SCAN": 5, "r²SCAN": 4}, "[0 1 1]": {"HSE06": 41, "DD-r²SCAN": 48, "r²SCAN": 44}}}}, {"charge": 0, "net_spin_μB": 0, "structure_in_HSE06": {"point_group_within_0.1_Å": "1", "in_words": "One Ge has 3 O at 1.94 to 2.03 Å, and lies 0.38 Å from a site of Y, which in the perfect crystal has 6 neighbours at a mean 2.28 Å. One F has 2 Y at 2.24 to 2.25 Å and 1 Y at 2.42 Å, and lies 0.41 Å from a site of O, which in the perfect crystal has 4 neighbours at a mean 2.28 Å. The host's other largest moves are O by 0.38 Å and O by 0.34 Å.", "nearest_atoms_Å": ["Ge -0.81 -0.81 -0.96", "F 0.81 0.81 0.95", "O -1.52 -2.03 -2.29", "O -1.85 0.69 -1.85", "O -1.99 -1.71 0.44", "Y 2.26 -0.83 1.47", "Y -0.51 2.39 1.86", "Y 1.88 1.97 -0.88", "O 1.09 -2.42 0.43", "O 1.24 0.57 -2.36"]}, "Bader_charges_and_volumes_in_HSE06": "Ge +1.34 e and 17.2 Å³; F -0.86 e and 14.5 Å³", "elastic_dipole_eV": {"HSE06": [5.8, 4.5, 4.5, 0.9, -0.8, -1.5], "DD-r²SCAN": [5.8, 4.2, 4.3, 1.0, -1.0, -1.7], "r²SCAN": [5.3, 4.1, 4.1, 0.9, -0.8, -1.5]}, "relaxation_volume_Å3": {"HSE06": 5.3, "DD-r²SCAN": 4.9, "r²SCAN": 4.8}, "slopes_of_the_formation_energy": {"meV_per_%_of_biaxial_strain": {"(0 0 1), (0 1 0)": {"HSE06": -59, "DD-r²SCAN": -59, "r²SCAN": -53}, "(1 0 0)": {"HSE06": -33, "DD-r²SCAN": -27, "r²SCAN": -28}}, "meV_per_%_of_strain_under_uniaxial_stress": {"[1 1 0]": {"HSE06": -6, "DD-r²SCAN": -4, "r²SCAN": -4}, "[1 -1 0]": {"HSE06": -42, "DD-r²SCAN": -43, "r²SCAN": -39}, "[1 0 -1]": {"HSE06": -33, "DD-r²SCAN": -36, "r²SCAN": -31}, "[1 0 1]": {"HSE06": -14, "DD-r²SCAN": -12, "r²SCAN": -11}, "[0 1 -1]": {"HSE06": -3, "DD-r²SCAN": 2, "r²SCAN": -1}, "[0 1 1]": {"HSE06": -24, "DD-r²SCAN": -23, "r²SCAN": -22}}}}, {"charge": -1, "net_spin_μB": 1, "structure_in_HSE06": {"point_group_within_0.04_Å": "1", "in_words": "One F has 2 Y at 2.20 to 2.22 Å and 1 Y at 2.37 Å, and lies 0.79 Å from a site of O, which in the perfect crystal has 4 neighbours at a mean 2.28 Å. One Ge has 2 O at 1.89 to 1.92 Å, and lies 0.86 Å from a site of Y, which in the perfect crystal has 6 neighbours at a mean 2.28 Å. The host's other largest moves are O by 0.34 Å and O by 0.30 Å. The largest moments, in μB, are 0.48 on Ge.", "nearest_atoms_Å": ["F -0.95 -0.92 -0.61", "Ge 0.95 0.92 0.61", "O 1.95 2.44 0.11", "O 1.94 0.19 2.08", "Y -2.11 -1.38 1.20", "Y 0.75 -1.38 -1.97", "Y -2.03 0.96 -1.58", "O -1.13 -0.18 2.73", "O -0.69 3.12 2.60"]}, "Bader_charges_and_volumes_in_HSE06": "F -0.86 e and 12.9 Å³; Ge +0.72 e and 22.5 Å³", "elastic_dipole_eV": {"HSE06": [8.9, 6.1, 7.1, 2.8, -1.7, 0.8], "DD-r²SCAN": [8.6, 5.7, 6.6, 3.1, -1.9, 0.7], "r²SCAN": [8.2, 5.6, 6.5, 2.9, -1.7, 0.8]}, "relaxation_volume_Å3": {"HSE06": 7.9, "DD-r²SCAN": 7.1, "r²SCAN": 7.3}, "relaxation_volume_with_the_Fermi_level_at_the_conduction_band_Å3": {"HSE06": 3.3, "DD-r²SCAN": 2.5, "r²SCAN": 2.9}, "slopes_of_the_formation_energy": {"meV_per_%_of_biaxial_strain": {"(0 0 1)": {"HSE06": -80, "DD-r²SCAN": -76, "r²SCAN": -73}, "(0 1 0)": {"HSE06": -101, "DD-r²SCAN": -95, "r²SCAN": -92}, "(1 0 0)": {"HSE06": -44, "DD-r²SCAN": -38, "r²SCAN": -38}}, "meV_per_%_of_strain_under_uniaxial_stress": {"[1 1 0]": {"HSE06": -42, "DD-r²SCAN": -39, "r²SCAN": -39}, "[1 -1 0]": {"HSE06": -22, "DD-r²SCAN": -22, "r²SCAN": -19}, "[1 0 -1]": {"HSE06": -61, "DD-r²SCAN": -61, "r²SCAN": -57}, "[1 0 1]": {"HSE06": -20, "DD-r²SCAN": -16, "r²SCAN": -16}, "[0 1 -1]": {"HSE06": 15, "DD-r²SCAN": 22, "r²SCAN": 20}, "[0 1 1]": {"HSE06": -51, "DD-r²SCAN": -52, "r²SCAN": -50}}}}], "levels": [{"transition": "(+2/0)", "notes": ["These charges' lowest forms are different centres, on unlike sites, along unlike axes or with their parts exchanged. So this level and its shifts hold only if the defect can move from one to the other."], "above_the_valence_band_eV": {"HSE06": 3.33, "DD-r²SCAN": 4.16, "r²SCAN": 2.55}, "growth_of_its_distance_from_the_valence_band_meV_per_GPa": {"HSE06": 43, "DD-r²SCAN": 45, "r²SCAN": 43}, "growth_of_its_distance_from_the_conduction_band_meV_per_GPa": {"HSE06": -14, "DD-r²SCAN": -16, "r²SCAN": -16}}, {"transition": "(0/-1)", "notes": ["These charges' lowest forms are different centres, on unlike sites, along unlike axes or with their parts exchanged. So this level and its shifts hold only if the defect can move from one to the other."], "above_the_valence_band_eV": {"HSE06": 4.73, "DD-r²SCAN": 5.32, "r²SCAN": 3.85}, "growth_of_its_distance_from_the_valence_band_meV_per_GPa": {"HSE06": 16, "DD-r²SCAN": 14, "r²SCAN": 15}, "growth_of_its_distance_from_the_conduction_band_meV_per_GPa": {"HSE06": 13, "DD-r²SCAN": 15, "r²SCAN": 12}}], "agreement_of_the_methods": "Each of the defect's volumes and slopes has 3 methods. Of the 32 that aren't close to zero, they differ on the sign of 1 (the volume of the charge +2 at the conduction band), and their range is a median 12% of the largest size. They agree on the order of the charges' volumes.", "series_in_HSE06": {"hydrostatic_pressure": {"volume_change_%": [-1.5, 0.0, 1.5], "pressure_GPa": [2.31, 0.0, -2.16], "band_gap_eV": [5.75, 5.685, 5.621], "charge_+2": {"change_in_formation_energy_meV": [-126, 0, 107], "the_same_at_the_conduction_band_meV": [3, 0, -22], "mean_distance_from_Ge_to_its_4_nearest_O_Å": [1.805, 1.806, 1.808], "mean_distance_from_F_to_its_3_nearest_Y_Å": [2.274, 2.287, 2.299]}, "charge_0": {"change_in_formation_energy_meV": [69, 0, -78], "mean_distance_from_Ge_to_its_3_nearest_O_Å": [2.002, 2.002, 2.003], "mean_distance_from_F_to_its_3_nearest_Y_Å": [2.29, 2.304, 2.318]}, "charge_-1": {"change_in_formation_energy_meV": [105, 0, -113], "mean_distance_from_F_to_its_3_nearest_Y_Å": [2.251, 2.263, 2.275], "mean_distance_from_Ge_to_its_2_nearest_O_Å": [1.895, 1.901, 1.906]}, "(+2/0)_between_different_centres_above_the_valence_band_eV": [3.429, 3.331, 3.239], "(0/-1)_between_different_centres_above_the_valence_band_eV": [4.765, 4.729, 4.694]}, "biaxial_strain_on_(0 0 1)_unless_another_is_named": {"strain_%": [-2.0, -1.0, 0.0, 1.0, 2.0], "stress_GPa": [-4.82, -2.34, 0.0, 2.22, 4.31], "volume_change_per_unit_strain": 1.02, "band_gap_eV": [5.732, 5.714, 5.685, 5.617, 5.537], "rise_of_the_valence_top_beyond_its_mean_slope_meV": [33, 13, 0, 23, 56], "charge_+2": {"plane": ["(0 0 1)", "(0 0 1)", null, "(1 0 0)", "(1 0 0)"], "change_in_formation_energy_meV": [-161, -76, 0, 88, 179], "the_same_at_the_conduction_band_meV": [-68, -19, 0, -49, -118], "mean_distance_from_Ge_to_its_4_nearest_O_Å": [1.804, 1.805, 1.806, 1.806, 1.806], "mean_distance_from_F_to_its_3_nearest_Y_Å": [2.264, 2.275, 2.287, 2.295, 2.304]}, "charge_0": {"plane": ["(1 0 0)", "(1 0 0)", null, "(0 0 1)", "(0 0 1)"], "change_in_formation_energy_meV": [31, 25, 0, -68, -154], "mean_distance_from_Ge_to_its_3_nearest_O_Å": [1.985, 1.993, 2.002, 1.997, 1.992], "mean_distance_from_F_to_its_3_nearest_Y_Å": [2.281, 2.292, 2.304, 2.311, 2.318]}, "charge_-1": {"plane": ["(1 0 0)", "(1 0 0)", null, "(0 1 0)", "(0 1 0)"], "change_in_formation_energy_meV": [35, 26, 0, -133, -292], "mean_distance_from_F_to_its_3_nearest_Y_Å": [2.247, 2.254, 2.263, 2.273, 2.284], "mean_distance_from_Ge_to_its_2_nearest_O_Å": [1.885, 1.893, 1.901, 1.902, 1.903]}, "(+2/0)_between_different_centres_above_the_valence_band_eV": [3.428, 3.382, 3.331, 3.253, 3.165], "(0/-1)_between_different_centres_above_the_valence_band_eV": [4.732, 4.729, 4.729, 4.664, 4.591]}, "uniaxial_stress_along_[1 1 0]_unless_another_is_named": {"strain_%": [-1.0, 0.0, 1.0], "stress_GPa": [-1.86, 0.0, 1.8], "volume_change_per_unit_strain": 0.41, "band_gap_eV": [5.696, 5.685, 5.658], "rise_of_the_valence_top_beyond_its_mean_slope_meV": [5, 0, 8], "charge_+2": {"direction": ["[1 0 -1]", null, "[0 1 -1]"], "change_in_formation_energy_meV": [-38, 0, 18], "the_same_at_the_conduction_band_meV": [-16, 0, -37], "mean_distance_from_Ge_to_its_4_nearest_O_Å": [1.804, 1.806, 1.806], "mean_distance_from_F_to_its_3_nearest_Y_Å": [2.286, 2.287, 2.285]}, "charge_0": {"direction": ["[0 1 -1]", null, "[1 -1 0]"], "change_in_formation_energy_meV": [-1, 0, -44], "mean_distance_from_Ge_to_its_3_nearest_O_Å": [1.996, 2.002, 2.0], "mean_distance_from_F_to_its_3_nearest_Y_Å": [2.3, 2.304, 2.31]}, "charge_-1": {"direction": ["[0 1 -1]", null, "[1 0 -1]"], "change_in_formation_energy_meV": [-24, 0, -71], "mean_distance_from_F_to_its_3_nearest_Y_Å": [2.259, 2.263, 2.273], "mean_distance_from_Ge_to_its_2_nearest_O_Å": [1.893, 1.901, 1.899]}, "(+2/0)_between_different_centres_above_the_valence_band_eV": [3.35, 3.331, 3.3], "(0/-1)_between_different_centres_above_the_valence_band_eV": [4.706, 4.729, 4.702]}}, "run_times": ["HSE06 relaxation and search for lower states of the perfect supercell, in the DFT code (160 atoms): 39 s on one H200.", "HSE06 relaxation and search for lower states, in the DFT code, 3 runs (160 atoms): 38 to 40 s each on one H100.", "HSE06 relaxations and searches for lower states under strain of the perfect supercell, in the DFT code, 4 runs (160 atoms): 66 to 134 s each on one H200.", "HSE06 relaxations and searches for lower states under strain of the perfect supercell, in the DFT code, 3 runs (160 atoms): 72 to 123 s each on one H100.", "HSE06 relaxations and searches for lower states under strain, in the DFT code, 3 runs (160 atoms): 241 to 275 s each on one H100.", "DD-r²SCAN relaxation and search for lower states of the perfect supercell, in the DFT code (160 atoms): 51 s on one H200.", "DD-r²SCAN relaxation and search for lower states, in the DFT code, 3 runs (160 atoms): 57 to 62 s each on one H100.", "r²SCAN relaxation and search for lower states of the perfect supercell, in the DFT code (160 atoms): 117 s on 16 vCPUs (AMD EPYC).", "r²SCAN relaxation and search for lower states, in the DFT code, 3 runs (160 atoms): 271 to 363 s each on 16 vCPUs (AMD EPYC 9755)."]}